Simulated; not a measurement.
{"material": "P4₂/nmc ZrO₂(100) on P2/c InTaO₄(110)", "family": "junctions of semiconductors and insulators", "design": {"substrate": "InTaO4", "film": "ZrO2 P4_2/nmc", "fit": 1}, "method": "One abrupt interface between two stoichiometric slabs in vacuum, at 0 K, with the film strained to the substrate. Each crystal was relaxed beforehand in r²SCAN+rVV10 in VASP. The learned potential PET-MAD ranked its faces and endings, and with D3 chose the arrangement, and but for a ferromagnet set the film's thinning and inner displacements and each slab's far face, which DFT holds as they are. r²SCAN+rVV10 in our DFT code (PAW, 480 eV, dipole correction) relaxed up to 6 Å on each side of the interface, and the same atoms of each slab alone, for up to three pairs of endings. The values are those of the pair with the highest work of separation less what its two cuts cost in the potential. Band edges are those of the unstrained bulk crystals in HSE06, plus any spin–orbit shift from r²SCAN in VASP, lined up by the atoms' potentials in each slab's middle, and followed to the interface along any field there.", "check_against_measurements": {"summary": "The valence offsets were compared with published measurements on 103 pairs, whatever face was measured, and the conduction offsets on 40, many of them derived from measured gaps. They were 0.91 and 0.93 eV off (root mean square). Half of the valence offsets were within 0.38 eV, but 19 missed by over 1 eV, and the worst by 3.9 eV. Sorted afterwards, those with a face that is said to be made neutral by a partly filled plane, or with a warning of a field, did no better than predicting no change, and those with a gap of over 6 eV were about 1.2 eV off. The work and the dipole are unchecked. About a fifth of the library was added after this comparison: most of its magnets, ordered alloys and semimetals, every crystal of over 24 atoms, and those with Pr, Nd or a noble gas.", "properties": {"valence offset": {"bar": "missed, with a mean error in a change of 0.92 eV, against a bar of 0.35 and 1.76 for predicting no change", "least_change_taken_as_resolved": "0.95 eV"}, "conduction offset": {"bar": "missed, with a mean error in a change of 0.70 eV, against a bar of 0.35 and 1.42 for predicting no change", "least_change_taken_as_resolved": "0.95 eV"}}}, "warnings": ["Nothing tests whether the two crystals would react, or whether this interface could be grown. Other faces, endings or oxygen contents can give very different values."], "substrate": {"formula": "InTaO4", "space_group": "P2/c", "lattice_lengths_A": [4.837, 5.782, 5.162], "face": "(110)", "cells_in_the_ending": 1, "outer_planes_before_relaxing": "InTaO₂, O₂ at 0.8 Å, O₂ at 2.0 Å, InTaO₂ at 2.7 Å", "hse06_gap_eV": 5.36, "spin_orbit_coupling_included": true, "bare_ionisation_energy_eV": 8.13, "bare_electron_affinity_eV": 2.77}, "film": {"formula": "ZrO2", "space_group": "P4_2/nmc", "lattice_lengths_A": [3.596, 3.596, 5.201], "face": "(100)", "cells_in_the_ending": 1, "outer_planes_before_relaxing": "ZrO₂, ZrO₂ at 1.8 Å", "hse06_gap_eV": 5.69, "spin_orbit_coupling_included": true, "bare_ionisation_energy_eV": 6.81, "bare_electron_affinity_eV": 1.12}, "fit": "2 cells of ZrO₂(100) on 1 of InTaO₄(110), with [001] along [001], in 38.9 Å² and 126 atoms; the film is strained by +4.9% and −0.9% in the plane and −2.1% along its normal", "values": {"valence_offset_eV": 0.41, "conduction_offset_eV": 0.74, "work_of_separation_J_per_m2": 3.24, "shortest_distance_across_A": 1.99, "interface_dipole_eV": -0.91, "alignment": "staggered (type II), with the lower conduction edge in InTaO₄ and the higher valence edge in ZrO₂"}, "standard_errors": {}, "definitions": {"valence_offset_eV": "The film's valence edge less the substrate's.", "conduction_offset_eV": "The film's conduction edge less the substrate's.", "work_of_separation_J_per_m2": "The energy to part the interface into two relaxed slabs, with the film still strained.", "shortest_distance_across_A": "The shortest distance between an atom of the substrate and one of the film.", "interface_dipole_eV": "How far joining raises the film's levels against the substrate's, from where a common vacuum level puts them."}, "search": ["the learned potential PET-MAD, with D3's dispersion, relaxed 32 placings, and has a work of separation of 3.20 J/m² for this one", "InTaO₄ ends, before relaxing and in one cell of its face, in InTaO₂, O₂ at 0.8 Å, O₂ at 2.0 Å, InTaO₂ at 2.7 Å", "ZrO₂ ends, before relaxing and in one cell of its face, in ZrO₂, ZrO₂ at 1.8 Å"], "other_endings": [], "bonding": "shortest distance across 1.99 Å (O–Ta, the film's atom first); contacts within 1.17 times their covalent radii and 0.7 Å of both atoms' shortest: O–Ta 5.1 per nm² at 1.99–2.12 Å, Zr–O 10.3 per nm² at 2.06–2.39 Å, O–In 5.1 per nm² at 2.14–2.23 Å", "structure": {"cell_A": [[5.162, 0.0, 0.0], [-0.112, 7.537, 0.0], [0.0, 0.0, 50.4]], "symbols": "O O Ta In O O O O In Ta O O O O Ta In O O O O In Ta O O O O Ta In O O O O In Ta O O O O Ta In O O O O In Ta O O O O Ta In O O O O In Ta O O Zr O O Zr O O Zr O O Zr O O Zr O O Zr O O Zr O O Zr O O Zr O O Zr O O Zr O O Zr O O Zr O O Zr O O Zr O O Zr O O Zr O O Zr O O Zr O O Zr O O Zr O O Zr O O", "substrate_atoms": 60, "positions_from_the_learned_potential_A": [[1.81, 4.59, 6.76], [1.35, 1.1, 6.7], [1.33, 2.86, 7.42], [1.6, 6.63, 7.34], [4.77, 3.23, 7.84], [3.45, 7.23, 7.97], [2.21, 2.6, 9.05], [0.58, 6.27, 9.15], [4.05, 3.44, 9.77], [4.05, 7.19, 9.7], [4.89, 1.38, 9.95], [3.11, 5.31, 9.98], [2.5, 0.03, 10.75], [0.68, 3.96, 10.82], [1.46, 5.68, 11.01], [1.49, 1.87, 11.03], [4.99, 6.63, 11.55], [3.25, 2.86, 11.71], [2.21, 5.55, 12.74], [0.52, 1.78, 12.9], [3.98, 6.56, 13.42], [4.04, 2.77, 13.43], [4.79, 4.49, 13.62], [3.1, 0.88, 13.66], [2.4, 3.12, 14.49], [0.6, 7.04, 14.53], [1.46, 1.23, 14.72], [1.4, 4.98, 14.74], [4.98, 2.21, 15.25], [3.18, 5.99, 15.41], [2.21, 1.11, 16.45], [0.41, 4.89, 16.61], [3.98, 2.12, 17.12], [3.93, 5.87, 17.14], [4.79, 0.06, 17.33], [2.99, 3.98, 17.37], [2.29, 6.22, 18.2], [0.6, 2.61, 18.24], [1.35, 4.33, 18.43], [1.4, 0.54, 18.44], [4.87, 5.31, 18.96], [3.18, 1.55, 19.12], [2.11, 4.22, 20.15], [0.41, 0.45, 20.32], [3.88, 5.24, 20.81], [3.94, 1.45, 20.84], [4.69, 3.17, 21.04], [2.88, 7.09, 21.1], [2.31, 1.78, 21.94], [0.49, 5.7, 21.92], [1.23, 7.42, 22.15], [1.34, 3.65, 22.12], [4.88, 0.9, 22.65], [3.09, 4.73, 22.79], [1.87, 7.28, 23.93], [0.38, 3.53, 23.99], [3.78, 0.8, 24.43], [3.95, 4.57, 24.47], [4.62, 6.37, 24.67], [3.01, 2.77, 24.7], [0.91, 3.02, 43.43], [-0.02, 4.86, 43.65], [2.49, 4.28, 43.7], [3.56, 4.79, 42.07], [4.61, 2.93, 41.91], [2.01, 2.53, 41.85], [1.02, 2.95, 40.07], [0.09, 4.76, 40.08], [2.7, 4.46, 40.18], [3.68, 4.64, 38.39], [4.68, 2.78, 38.39], [2.12, 2.78, 38.39], [1.07, 2.81, 36.63], [0.06, 4.66, 36.63], [2.62, 4.64, 36.63], [3.68, 4.64, 34.87], [4.68, 2.78, 34.87], [2.12, 2.78, 34.87], [1.07, 2.81, 33.11], [0.06, 4.66, 33.11], [2.62, 4.64, 33.11], [3.68, 4.64, 31.35], [4.68, 2.78, 31.35], [2.12, 2.78, 31.35], [1.06, 2.88, 29.55], [-0.0, 4.76, 29.53], [2.58, 4.57, 29.66], [3.63, 4.68, 27.85], [4.58, 2.74, 28.17], [2.09, 3.07, 27.71], [1.31, 2.82, 25.86], [5.08, 4.41, 26.28], [2.5, 5.0, 25.78], [0.85, 6.79, 43.43], [0.03, 1.09, 43.65], [2.55, 0.51, 43.7], [3.62, 1.02, 42.07], [4.55, 6.7, 41.91], [1.95, 6.3, 41.85], [0.97, 6.72, 40.07], [0.15, 1.0, 40.08], [2.75, 0.69, 40.18], [3.73, 0.87, 38.39], [4.62, 6.55, 38.39], [2.07, 6.55, 38.39], [1.01, 6.58, 36.63], [0.12, 0.89, 36.63], [2.68, 0.87, 36.63], [3.73, 0.87, 34.87], [4.62, 6.55, 34.87], [2.07, 6.55, 34.87], [1.01, 6.58, 33.11], [0.12, 0.89, 33.11], [2.68, 0.87, 33.11], [3.73, 0.87, 31.35], [4.62, 6.55, 31.35], [2.07, 6.55, 31.35], [1.03, 6.59, 29.6], [0.14, 0.86, 29.65], [2.66, 0.91, 29.54], [3.82, 0.91, 27.87], [4.77, 6.65, 27.67], [2.15, 6.32, 27.9], [1.08, 6.66, 26.08], [0.08, 1.16, 25.96], [2.54, 0.74, 26.28]], "relaxed_positions_A": [[1.81, 4.59, 6.76], [1.35, 1.1, 6.7], [1.33, 2.86, 7.42], [1.6, 6.63, 7.34], [4.77, 3.23, 7.84], [3.45, 7.23, 7.97], [2.21, 2.6, 9.05], [0.58, 6.27, 9.15], [4.05, 3.44, 9.77], [4.05, 7.19, 9.7], [4.89, 1.38, 9.95], [3.11, 5.31, 9.98], [2.5, 0.03, 10.75], [0.68, 3.96, 10.82], [1.46, 5.68, 11.01], [1.49, 1.87, 11.03], [4.99, 6.63, 11.55], [3.25, 2.86, 11.71], [2.21, 5.55, 12.74], [0.52, 1.78, 12.9], [3.98, 6.56, 13.42], [4.04, 2.77, 13.43], [4.79, 4.49, 13.62], [3.1, 0.88, 13.66], [2.4, 3.12, 14.49], [0.6, 7.04, 14.53], [1.46, 1.23, 14.72], [1.4, 4.98, 14.74], [4.98, 2.21, 15.25], [3.18, 5.99, 15.41], [2.21, 1.11, 16.45], [0.41, 4.89, 16.61], [3.98, 2.12, 17.12], [3.93, 5.87, 17.14], [4.79, 0.06, 17.33], [2.99, 3.98, 17.37], [2.29, 6.22, 18.2], [0.6, 2.61, 18.24], [1.35, 4.33, 18.43], [1.4, 0.54, 18.44], [4.87, 5.31, 18.96], [3.18, 1.55, 19.12], [2.11, 4.21, 20.15], [0.41, 0.45, 20.32], [3.88, 5.24, 20.83], [3.94, 1.45, 20.84], [4.69, 3.17, 21.03], [2.88, 7.09, 21.1], [2.32, 1.78, 21.95], [0.49, 5.7, 21.94], [1.23, 7.42, 22.16], [1.33, 3.65, 22.14], [4.88, 0.9, 22.65], [3.09, 4.73, 22.8], [1.86, 7.27, 23.94], [0.37, 3.52, 24.01], [3.78, 0.8, 24.45], [3.94, 4.57, 24.5], [4.61, 6.37, 24.68], [3.0, 2.77, 24.72], [0.91, 3.02, 43.44], [-0.03, 4.87, 43.67], [2.49, 4.29, 43.72], [3.56, 4.79, 42.09], [4.6, 2.94, 41.93], [2.0, 2.53, 41.87], [1.02, 2.96, 40.09], [0.09, 4.77, 40.1], [2.69, 4.47, 40.2], [3.67, 4.64, 38.4], [4.68, 2.78, 38.4], [2.12, 2.79, 38.4], [1.06, 2.81, 36.64], [0.06, 4.67, 36.64], [2.62, 4.64, 36.64], [3.67, 4.64, 34.88], [4.68, 2.78, 34.88], [2.12, 2.79, 34.88], [1.06, 2.81, 33.12], [0.06, 4.67, 33.12], [2.62, 4.64, 33.12], [3.67, 4.64, 31.36], [4.68, 2.78, 31.36], [2.12, 2.79, 31.36], [1.06, 2.87, 29.58], [-0.02, 4.76, 29.55], [2.56, 4.58, 29.68], [3.62, 4.68, 27.87], [4.58, 2.75, 28.18], [2.09, 3.07, 27.72], [1.3, 2.82, 25.88], [5.07, 4.41, 26.29], [2.49, 4.99, 25.79], [0.85, 6.79, 43.44], [0.03, 1.1, 43.67], [2.55, 0.52, 43.72], [3.61, 1.02, 42.09], [4.55, 6.71, 41.93], [1.95, 6.3, 41.87], [0.96, 6.73, 40.09], [0.14, 1.0, 40.1], [2.75, 0.7, 40.2], [3.73, 0.87, 38.4], [4.62, 6.55, 38.4], [2.06, 6.56, 38.4], [1.01, 6.58, 36.64], [0.12, 0.9, 36.64], [2.67, 0.88, 36.64], [3.73, 0.87, 34.88], [4.62, 6.55, 34.88], [2.06, 6.56, 34.88], [1.01, 6.58, 33.12], [0.12, 0.9, 33.12], [2.67, 0.88, 33.12], [3.73, 0.87, 31.36], [4.62, 6.55, 31.36], [2.06, 6.56, 31.36], [1.02, 6.59, 29.62], [0.12, 0.85, 29.66], [2.64, 0.93, 29.55], [3.82, 0.92, 27.9], [4.76, 6.65, 27.69], [2.14, 6.32, 27.92], [1.07, 6.65, 26.1], [0.07, 1.16, 25.98], [2.53, 0.73, 26.29]], "largest_force_eV_per_A": 0.012}, "run_times": ["structure search with the learned potential PET-MAD and D3 (126 atoms): 333 s on 16 vCPUs (AMD EPYC).", "r²SCAN+rVV10 potentials and edges of a bulk crystal in our DFT code, 2 runs (6 to 12 atoms): 4 to 5 s each on 16 vCPUs (AMD EPYC).", "HSE06 band edges of a bulk crystal in our DFT code, 2 runs (6 to 12 atoms): 6 to 8 s each on 16 vCPUs (AMD EPYC).", "r²SCAN+rVV10 relaxation of a slab in our DFT code, 3 runs (60 to 126 atoms): 54 to 317 s each on 16 vCPUs (AMD EPYC, Intel Xeon).", "r²SCAN+rVV10 single point of a slab in our DFT code, 3 runs (60 to 126 atoms): 25 to 113 s each on 16 vCPUs (AMD EPYC, Intel Xeon)."]}